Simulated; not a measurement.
{"formula": "Ba2SrB6O12", "space_group": "R-3c", "property": "elastic stiffness", "method": {"name": "r²SCAN, from the stresses under strains of about 1% with the atoms relaxed, at 0 K", "program": "dft", "known_error": "In our tests of r²SCAN on semiconductors and insulators without moments, the bulk modulus was typically 6% from the measured one (167 crystals), and the shear modulus 4%, mostly too high (57)."}, "notes": ["The constants are the independent ones, in Voigt's notation, with x along a and y in the plane of a and b.", "The first three moduli are a polycrystal's, as Hill's means of Reuss's and Voigt's bounds, and they give the sound speeds and the Debye temperature. The hydrostatic bulk modulus is a single crystal's, in the limit of zero pressure. The minimum conductivity is Cahill's estimate of what vibrations alone would carry in the same solid fully disordered, at high temperature, and isn't the crystal's.", "An elastically stable crystal can still have unstable vibrations.", "The remaining notes are on the crystal's structure and ground state.", "The gap in r²SCAN is typically 20 to 30% too narrow, by our tests."], "caution": "Some of these results are doubtful; see the notes after them.", "values": {"bulk_modulus_GPa": 50.5, "shear_modulus_GPa": 18.5, "young_modulus_GPa": 49.5, "poisson_ratio": 0.34, "elastically_stable": true, "elastic_constants_GPa": {"C11": 140, "C12": 56.3, "C13": 25.3, "C33": 45.6, "C44": 6.6, "C14": 4.8}, "density_g_per_cm3": 3.69, "hydrostatic_bulk_modulus_GPa": 41.1, "bulk_modulus_bounds_GPa": [41.1, 59.8], "shear_modulus_bounds_GPa": [11.6, 25.5], "universal_anisotropy_index": 6.5, "bulk_over_shear_modulus": 2.72, "young_moduli_along_x_y_z_GPa": [105, 105, 39.1], "linear_compressibilities_along_x_y_z_per_TPa": [2.65, 2.65, 19.0], "longitudinal_sound_speed_km_per_s": 4.51, "transverse_sound_speed_km_per_s": 2.24, "mean_sound_speed_km_per_s": 2.51, "debye_temperature_K": 316, "minimum_lattice_thermal_conductivity_W_per_m_K": 0.89}, "structure": {"cell": {"a": 7.206, "c": 37.129}, "sites": [["Ba", "12c", 0, 0, 0.148], ["Sr", "6a", 0, 0, 0.25], ["B", "36f", 0.0398, 0.2146, 0.4599], ["O", "36f", 0.0063, 0.2612, 0.7954], ["O", "36f", 0.0381, 0.2077, 0.5412]], "relaxed_in": "r²SCAN", "starting_structure": "a guess, made by putting other elements into another crystal's structure, and relaxing or resizing it with learned potentials"}, "ground_state": {"method": "r²SCAN", "program": "dft", "energy_above_hull_meV_per_atom": 2, "magnetic_order": "none"}, "notes_on_the_results": {"notes": ["The crystal is so anisotropic that its polycrystal's moduli are only a rough guide."]}, "run_times": {"this_property": ["r²SCAN relaxation in a fixed cell for the elastic constants, 5 runs (42 atoms, 32 k-points): from 17 s (5 steps) to 31 s (6 steps) on 16 vCPUs (AMD EPYC), summing to 2.0 min."]}}